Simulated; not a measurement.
{"reaction": "Co(tmeda)Cl2 + AlH(CH3)2 → CoH(tmeda)Cl + Al(CH3)2Cl", "what": "Exchange of ligands in the gas: Cl on Co changes places with H on the Al of AlH(CH3)2.", "abbreviations": {"tmeda": "tetramethylethylenediamine, C6H16N2"}, "about": "One reaction of two uncharged molecules in the gas. The first is a precursor for atomic layer or chemical vapour deposition, a fragment of one or the product of its earlier exchanges, and the other a co-reactant, etchant, by-product or radical that it may meet. Such reactions run where doses overlap, and are only analogues of those on a surface. The reaction was listed by rule, so the same pair may react faster in another way, and its molecules may never have been made. Each is taken as a monomer, though some, such as BH3 and many of Al's, dimerise. Formulas show which atoms are joined, and no multiple bonds.", "method": {"program": "PySCF 2.15.1, in Gaussian basis sets with density fitting. Elements beyond Kr have scalar-relativistic core potentials, and lighter ones no relativity.", "search": "The learned potential OrbMol-v2 searched each molecule's shapes, conformers and spins. It sought the path from random guesses with the bonds half made, and by drawing the free molecules together, and followed each saddle down on both sides. Isomers of one complex are taken to interconvert freely.", "structures": "The lowest few forms of each molecule and the lowest path's saddles were relaxed in ωB97X-D3(BJ), in def2-TZVP with def2-SVP on C and H. So were that path's intermediates, and the reactants' complex and the deepest one where the potential binds them by over 34 kJ/mol, in one whole spin. That functional also gave the harmonic vibrations (by finite differences), the dipoles, the Mayer bond orders and the Hirshfeld charges, whose free atoms are spherical, spin-restricted Hartree–Fock ones.", "energies": "Single points on those structures in def2-TZVPD, with no counterpoise correction. ωB97M-V is the main method, and each molecule has the spin that is lowest in it. Open shells are unrestricted, and so is a singlet saddle, pair's complex or molecule with a partly filled d shell, where ωB97X-D3(BJ) finds that lower. Those states were tested for stability only in that functional, from which the others start. The d⁰ molecules of Cr, Ru and Os were tested too, unless a doubt says otherwise, but are taken as open shells only where all four functionals prefer that by 8 kJ/mol or more, since exact exchange favours it. Other singlet molecules are restricted and untested. r²SCAN has no exact exchange, and usually puts barriers too low. Spin–orbit coupling is left out, but for the levels of free O, OH and halogen atoms, which are from separate first-order PBE0 runs in our DFT code.", "thermal_terms": "Ideal gases at 1 bar, of rigid rotors with unscaled harmonic vibrations, each in one conformer. The entropy of modes under about 100 cm⁻¹ is damped by Grimme's formula. All the methods share these terms.", "rates": "Transition-state theory from the free reactants over each saddle, with Eckart's tunnelling. That is in series with their meeting, as hard spheres 5 Å across, and with the products' parting, by detailed balance with such a meeting (or for a single product, with its falling apart at kT/h). They're forward rates, in the limit of high pressure, with any complex in a steady state. An error of 10 kJ/mol changes one eightfold at 300 °C. The shared entropies' error can be tenfold too, and isn't in the spread."}, "known_errors": ["Against measurements on small molecules, ωB97M-V missed three of our five marks. Its reaction enthalpies are off by 7 kJ/mol on average (8%) in 27 cases with no transition metal, which passed, and by 20 (24%) in 14 with one, which missed. Its 16 rates of abstraction are off threefold on average, which passed. Its 12 other rates are off twentyfold, and their changes between like cases by 106%, which missed. The worst are its only two of transition metals: Ti(NMe2)4 with NH3 is ten million times too slow, for no known reason, and Fe(CO)4 with H2, which changes spin, 20,000 times too fast. Its 20 activation energies are off by 7 kJ/mol (42%), which missed. In that order CCSD(T), which lacks that Ti case, is off by 6%, 16%, elevenfold, eightfold and 21%. Four more cases have no calculated rate. Nearly all the rates are of silanes and germanes, and none is of Mo, W, Ru, Rh or Ir, nor of an exchange between centres, a silylation, an addition to an oxo or a transfer of O.", "In 47 random cases with a rate, most of them small, a separate search from other random starts gave one over ten times higher in 1 (2%), by 300,000 times, and over ten times lower in 2.", "DFT refines only the potential's lowest saddle for a stage, unless that fails. "], "molecules": {"Co(tmeda)Cl2": {"spin": "quartet", "reacting_bonds": ["Co–Cl 2.21 Å, order 0.85"], "charges_e": ["Co +0.26"], "dipole_D": 8.75, "symmetry_number": 2}, "AlH(CH3)2": {"spin": "singlet", "reacting_bonds": ["Al–H 1.59 Å, order 0.94"], "charges_e": ["Al +0.55"], "dipole_D": 0.75, "symmetry_number": 2}, "CoH(tmeda)Cl": {"spin": "quartet", "reacting_bonds": ["Co–H 1.60 Å, order 0.95"], "charges_e": ["Co +0.17"], "dipole_D": 8.13, "symmetry_number": 1}, "Al(CH3)2Cl": {"spin": "singlet", "reacting_bonds": ["Al–Cl 2.11 Å, order 1.14"], "charges_e": ["Al +0.58"], "dipole_D": 2.18, "symmetry_number": 2}}, "reaction_enthalpy_at_298_K_kJ_mol": {"ωB97M-V": 8.4, "PW6B95-D3(BJ)": 12.3, "PBE0-D3(BJ)": 10.1, "r²SCAN-D4": 3.7, "range": "8.6 kJ/mol, 100% of their mean size", "signs": "agree"}, "of_which_zero_point_kJ_mol": -1.0, "reaction_entropy_at_298_K_J_mol_K": 10.9, "ωB97M-V_reaction_free_energy_at_1_bar_kJ_mol": {"100 °C": 4.0, "200 °C": 2.5, "300 °C": 0.8, "400 °C": -0.9}, "paths": [{"whole_spin": "quartet", "tries": 88, "path": "The lowest found. A lower one may exist.", "stages": [{"no_barrier": "On the potential the free reactants can fall together into an intermediate with both the old and the new bonds with no barrier. ωB97X-D3(BJ) single points at 21 places on that approach, from +4 to -134 kJ/mol over those molecules in their lowest spins, show none over 4 kJ/mol, though one between two of them wouldn't show, and that functional and basis tend to bind more than ωB97M-V does."}, {"no_barrier": "On the potential the free products can fall together into an intermediate with both the old and the new bonds with no barrier. ωB97X-D3(BJ) single points at 25 places on that approach, from +4 to -151 kJ/mol over those molecules in their lowest spins, show none over 4 kJ/mol, though one between two of them wouldn't show, and that functional and basis tend to bind more than ωB97M-V does."}], "lowest_complexes_found": [{"what": "an intermediate with both the old and the new bonds", "enthalpy_over_the_free_reactants_at_298_K_kJ_mol": {"ωB97M-V": -118.4, "PW6B95-D3(BJ)": -123.3, "PBE0-D3(BJ)": -120.9, "r²SCAN-D4": -123.2, "range": "4.9 kJ/mol, 4% of their mean size", "signs": "agree"}, "entropy_at_298_K_J_mol_K": -183.2, "parting": ["Co–Cl 2.47 Å, order 0.39", "Al–H 1.70 Å, order 0.52"], "forming": ["Co–H 1.74 Å, order 0.44", "Al–Cl 2.26 Å, order 0.69"], "other_bonds_between_the_two": ["Co–Al 2.80 Å, order 0.21"], "charge_on_the_first_reactants_atoms_e": 0.15, "spin_on_them": 2.93}, {"what": "the reactants' complex", "enthalpy_over_the_free_reactants_at_298_K_kJ_mol": {"ωB97M-V": -90.3, "PW6B95-D3(BJ)": -91.9, "PBE0-D3(BJ)": -95.0, "r²SCAN-D4": -93.4, "range": "4.7 kJ/mol, 5% of their mean size", "signs": "agree"}, "entropy_at_298_K_J_mol_K": -180.6, "parting": ["Co–Cl 2.28 Å, order 0.66", "Al–H 1.62 Å, order 0.82"], "forming": ["Co–H 3.60 Å, order 0.00", "Al–Cl 2.37 Å, order 0.52"], "charge_on_the_first_reactants_atoms_e": 0.32, "spin_on_them": 2.99}]}], "rates": {"no_saddle": "The methods enter only by the reaction's free energy, so their agreement says nothing of the rate's error.", "°C": [100, 200, 300, 400], "log10_rate_constant_cm3_per_molecule_and_s": {"ωB97M-V": [-10.2, -9.9, -9.8, -9.7], "PW6B95-D3(BJ)": [-10.7, -10.3, -10.0, -9.8], "PBE0-D3(BJ)": [-10.4, -10.1, -9.9, -9.7], "r²SCAN-D4": [-9.8, -9.7, -9.6, -9.5], "range": [0.9, 0.6, 0.4, 0.3]}, "ωB97M-V_log10_chance_per_collision": [-0.7, -0.5, -0.4, -0.3], "ωB97M-V_limited_at_300_°C_by": "the products' parting, so this is only a ceiling, and the need to line up can make the real rate far lower"}, "run_times": ["search over shapes, conformers and spins, with the learned potential OrbMol-v2, 2 runs (27 atoms): 89 to 162 s each on 16 vCPUs (AMD EPYC).", "ωB97X-D3(BJ) relaxations and vibrations, and single points in four functionals, in PySCF, 2 runs (27 atoms): 6,129 to 9,839 s each on 16 vCPUs (AMD EPYC, Intel Xeon).", "search over shapes, conformers and spins, with the learned potential OrbMol-v2, 2 runs (10 atoms): 15 to 28 s each on 4 vCPUs (AMD EPYC).", "ωB97X-D3(BJ) relaxations and vibrations, and single points in four functionals, in PySCF, 2 runs (10 atoms): 106 to 141 s each on 4 vCPUs (AMD EPYC).", "search for a reaction's path, with the learned potential OrbMol-v2 (37 atoms): 1,379 s on 16 vCPUs (AMD EPYC).", "ωB97X-D3(BJ) single points along a path, in PySCF, 2 runs (37 atoms): 6,226 to 11,104 s each on 32 vCPUs (AMD EPYC).", "ωB97X-D3(BJ) relaxation of a complex, its vibrations, and single points in four functionals, in PySCF, 2 runs (37 atoms): 13,403 to 15,341 s each on 32 vCPUs (AMD EPYC, Intel Xeon)."]}